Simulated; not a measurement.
{"formula": "CaPd4B", "space_group": "Pnma", "property": "orbital make-up of the electronic states", "method": {"name": "r²SCAN, with Löwdin's projections of the states", "program": "our DFT code", "known_error": "In our tests on 61 crystals, our DFT code and VASP agreed within 0.05 eV on a centre and 1 point on a share nine times in ten, but another choice of orbitals often changes a share by 10 to 60% of itself, and typically moves a centre by 0.1 eV, or by 0.3 for an early metal's d and 0.7 for a metal's p."}, "notes": ["Our DFT code projects the states on free atoms' orbitals, made orthogonal by Löwdin's method, and our own script averages over energy, so counts and shares are approximate.", "A shell's centre is the mean energy of the middle 80% of its filled states, over all its element's atoms, and its marks are the means around their 10% and 90% points. Its count includes its share of the bonds, so a formally empty shell has one too.", "Energies are from the Fermi level, and states are counted down to −12 eV, or −17 for B 2p. A shell may have gaps between its marks, so its centre is a mean and needn't be a level. Weight in a distant band can pull a mark far out, and the centre too.", "Densities of states are of both spins, and are converged to about 5%, except beside narrow peaks and in dips. Those at the Fermi level are averaged over about 0.1 eV, so beside a steep edge they take in its tail.", "The rest of the states lies in shells that aren't named, such as most elements' outer s, or in no orbital, as between the atoms. Most metals' empty p shells aren't projected on, so their neighbours' counts and shares take in part of that weight.", "The empty d shell of Ca is projected on for the shares, and not for the counts.", "The d shell of Ca is wide enough to take in part of the neighbours' states, so its weight at the Fermi level can be too high."], "caution": "The crystal's structure or ground state is in some doubt; see the notes after the results.", "values": {"filled_shells": {"Pd 4d": {"electrons_per_atom": 9.3, "centre_eV": -3.05, "lower_mark_eV": -5.1, "upper_mark_eV": -1.3}, "B 2p": {"electrons_per_atom": 2.3, "centre_eV": -4.67, "lower_mark_eV": -6.1, "upper_mark_eV": -1.2}}, "states_at_the_fermi_level_per_eV_per_atom": 0.29, "mean_states_per_eV_per_atom_in_ranges_from_the_fermi_level": {"−1.5 to 0 eV": 0.7, "−0.3 to 0 eV": 0.3, "0 to 0.3 eV": 0.26, "0 to 1.5 eV": 0.34}, "shares_at_the_fermi_level_percent": {"Pd 4d": 39, "B 2p": 16, "Ca 3d": 10, "the rest": 35}, "states_at_the_fermi_level_per_eV_per_atom_of_its_element": {"Ca 3d": 0.17, "Pd 4d": 0.17, "B 2p": 0.28}}, "structure": {"cell": {"a": 6.044, "b": 5.432, "c": 11.729}, "sites": [["Ca", "4c", 0.1913, 0.25, 0.1592], ["Pd", "4c", 0.1214, 0.25, 0.7341], ["Pd", "4c", 0.4429, 0.25, 0.5561], ["Pd", "8d", 0.1613, 0.5003, 0.4113], ["B", "4c", 0.1025, 0.25, 0.553]], "relaxed_in": "r²SCAN", "starting_structure": "a guess, made by putting other elements into another crystal's structure, and relaxing or resizing it with learned potentials"}, "ground_state": {"method": "r²SCAN", "program": "our DFT code", "energy_above_hull_meV_per_atom": 31, "magnetic_order": "none"}, "notes_on_the_results": {"notes": ["Within 1.5 eV of the Fermi level the density of states, per eV and atom and averaged over about 0.1 eV, is highest (1.39) at the lower end of that range. Within 1.5 eV of the Fermi level it is lowest (0.25) at +0.20 eV.", "The remaining notes are on the crystal's structure and ground state.", "Learned potentials relaxed some other structures of this formula and put them higher, and DFT didn't calculate them, so one may still be lower."]}, "run_times": {"this_property": ["Our DFT code, r²SCAN single point with density of states, 2 runs (24 atoms, 126 k-points, 792-point k-mesh for the density of states): 1.8 to 2.0 min each on 16 vCPUs (Intel Xeon).", "Of these, the runs added for the analysis of the shells (methods run: r²SCAN) used 32 vCPU-minutes.", "Of these, the runs added for the analysis of the Fermi level (methods run: r²SCAN) used 29 vCPU-minutes.", "A calculation may also rest on runs that weren't added for it."]}}